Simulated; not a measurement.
{"material": "Fm-3m SrTe(100) on I-42d ZnSiAs₂(110)", "family": "junctions of semiconductors and insulators", "design": {"substrate": "ZnSiAs2", "film": "SrTe", "fit": 1}, "method": "One abrupt interface between two stoichiometric slabs in vacuum, at 0 K, with the film strained to the substrate. Indices are on the axes of each space group's standard setting. Each crystal was relaxed beforehand in r²SCAN+rVV10 in VASP. The learned potential PET-MAD ranked its faces and endings, and with D3 chose the arrangement, and but for magnetic metals and some other magnets set the film's thinning and inner displacements and each slab's far face, which DFT holds as they are. r²SCAN+rVV10 in our DFT code (PAW, 480 eV, dipole correction) relaxed up to 6 Å on each side of the interface, and the same atoms of each slab alone, for up to three pairs of endings. The values are those of the pair with the highest work of separation less the cost of its two cuts, which is the potential's less what the bare slabs gain in DFT. Band edges are those of the unstrained bulk crystals in HSE06, plus any spin–orbit shift from r²SCAN in VASP, lined up by the atoms' potentials in each slab's middle, and followed to the interface along any field there.", "check_against_measurements": {"summary": "The valence offsets were compared with published measurements on 103 pairs, whatever face was measured, and the conduction offsets on 40, many of them derived from measured gaps. They were 0.91 and 0.93 eV off (root mean square). Half of the valence offsets were within 0.38 eV, but 19 missed by over 1 eV, and the worst by 3.9 eV. Sorted afterwards, those with a face that is said to be made neutral by a partly filled plane, or with a warning of a field, did no better than predicting no change, and those with a gap of over 6 eV were about 1.2 eV off. The work and the dipole are unchecked. About a fifth of the library was added after this comparison: most of its magnets, ordered alloys and semimetals, every crystal of over 24 atoms, and those with Pr, Nd or a noble gas.", "properties": {"valence offset": {"bar": "missed, with a mean error in a change of 0.92 eV, against a bar of 0.35 and 1.76 for predicting no change", "least_change_taken_as_resolved": "0.95 eV"}, "conduction offset": {"bar": "missed, with a mean error in a change of 0.70 eV, against a bar of 0.35 and 1.42 for predicting no change", "least_change_taken_as_resolved": "0.95 eV"}}}, "known_limit": "Our DFT code often warns that a k-mesh, which is shifted off Γ, lacks the crystal's symmetry. For 107 bulk crystals with that warning, the HSE06 gaps were within 0.1 eV of VASP's. Its effect on the slabs is untested.", "warnings": ["Nothing tests how far the two crystals would react in time, or whether this interface could be grown. Other faces, endings or oxygen contents can give very different values."], "substrate": {"formula": "ZnSiAs2", "space_group": "I-42d", "lattice_lengths_A": [5.592, 5.592, 10.902], "face": "(110)", "cells_in_the_ending": 1, "outer_planes_before_relaxing": "ZnSiAs₂, ZnSiAs₂ at 2.0 Å", "on_the_relaxed_bare_face": "each element's outermost atom lies at a depth of 0.0 Å for As, 0.8 Å for Zn and 0.9 Å for Si", "hse06_gap_eV": 1.69, "r2scan_rvv10_gap_without_spin_orbit_coupling_eV": 1.37, "spin_orbit_coupling_included": true, "bare_ionisation_energy_eV": 5.37, "bare_electron_affinity_eV": 3.67}, "film": {"formula": "SrTe", "space_group": "Fm-3m", "lattice_lengths_A": [6.679, 6.679, 6.679], "face": "(100)", "cells_in_the_ending": 1, "outer_planes_before_relaxing": "SrTe, SrTe at 3.3 Å", "on_the_relaxed_bare_face": "each element's outermost atom lies at a depth of 0.0 Å for Te and 0.1 Å for Sr", "note": "The lattice lengths are the unstrained crystal's, and the bare levels the strained film's.", "hse06_gap_eV": 2.2, "r2scan_rvv10_gap_without_spin_orbit_coupling_eV": 2.1, "spin_orbit_coupling_included": true, "bare_ionisation_energy_eV": 4.58, "bare_electron_affinity_eV": 2.38}, "fit": "6 cells of SrTe(100) on 3 of ZnSiAs₂(110), with [001] along [1-11], in 129.3 Å² and 216 atoms; the film is strained by +1.1% and −4.4% in the plane and +0.7% along its normal", "values": {"valence_offset_eV": -0.62, "conduction_offset_eV": -0.12, "work_of_separation_J_per_m2": 0.39, "shortest_distance_across_A": 2.72, "interface_dipole_eV": -1.41, "alignment": "between types I and II, as the two conduction edges are nearly level"}, "standard_errors": {}, "definitions": {"valence_offset_eV": "The film's valence edge less the substrate's.", "conduction_offset_eV": "The film's conduction edge less the substrate's.", "work_of_separation_J_per_m2": "The energy to part the interface into two relaxed slabs, with the film still strained.", "shortest_distance_across_A": "The shortest distance between an atom of the substrate and one of the film.", "interface_dipole_eV": "How far joining raises the film's levels against the substrate's, from where a common vacuum level puts them."}, "search": ["the learned potential PET-MAD, with D3's dispersion, relaxed 32 placings, and has a work of separation of 0.37 J/m² for this one", "ZnSiAs₂ ends, before relaxing and in one cell of its face, in ZnSiAs₂, ZnSiAs₂ at 2.0 Å", "SrTe ends, before relaxing and in one cell of its face, in SrTe, SrTe at 3.3 Å"], "other_endings": [], "bonding": "shortest distance across 2.72 Å (Te–Si, the film's atom first); contacts within 1.17 times their covalent radii and 0.7 Å of both atoms' shortest: Te–Si 1.5 per nm² at 2.72–2.75 Å, Sr–As 3.9 per nm² at 3.01–3.57 Å", "structure": {"cell_A": [[6.734, 0.0, 0.0], [0.462, 19.204, 0.0], [0.0, 0.0, 56.0]], "symbols": "As Zn Si As As Zn Si As As Zn Si As As Zn Si As As Zn Si As As Zn Si As As Zn Si As As Zn Si As As Zn Si As As Zn Si As As Zn Si As As Zn Si As As Zn Si As As Zn Si As As Zn Si As As Zn Si As As Zn Si As As Zn Si As As Zn Si As As Zn Si As As Zn Si As As Zn Si As As Zn Si As As Zn Si As As Zn Si As As Zn Si As As Zn Si As As Zn Si As As Zn Si As As Zn Si As As Zn Si As As Zn Si As As Zn Si As As Zn Si As As Zn Si As As Zn Si As Sr Te Sr Te Sr Te Sr Te Sr Te Sr Te Sr Te Sr Te Sr Te Sr Te Sr Te Sr Te Sr Te Sr Te Sr Te Sr Te Sr Te Sr Te Sr Te Sr Te Sr Te Sr Te Sr Te Sr Te Sr Te Sr Te Sr Te Sr Te Sr Te Sr Te Sr Te Sr Te Sr Te Sr Te Sr Te Sr Te", "substrate_atoms": 144, "positions_from_the_learned_potential_A": [[1.37, 3.94, 6.96], [6.03, 3.01, 7.76], [4.12, 18.83, 7.78], [5.73, 0.6, 7.26], [2.27, 0.79, 9.25], [2.26, 3.27, 9.2], [0.5, 19.19, 9.29], [4.59, 4.02, 9.4], [5.69, 0.82, 11.25], [3.38, 0.01, 11.31], [5.69, 3.18, 11.31], [1.19, 3.96, 11.32], [4.56, 3.96, 13.22], [6.73, 0.0, 13.27], [2.32, 3.2, 13.27], [2.29, 0.84, 13.32], [1.25, 4.04, 15.2], [5.69, 3.2, 15.25], [3.37, 0.0, 15.25], [5.6, 0.76, 15.3], [2.23, 0.76, 17.18], [2.32, 3.2, 17.23], [6.73, 0.0, 17.23], [4.61, 4.04, 17.28], [5.66, 0.84, 19.15], [3.37, 0.0, 19.2], [5.69, 3.2, 19.2], [1.19, 3.96, 19.25], [4.56, 3.96, 21.13], [6.73, 0.0, 21.18], [2.32, 3.2, 21.18], [2.29, 0.84, 21.23], [1.25, 4.04, 23.11], [5.69, 3.2, 23.16], [3.37, 0.0, 23.16], [5.6, 0.76, 23.21], [2.19, 0.77, 25.08], [2.26, 3.22, 25.18], [6.69, 0.0, 25.12], [4.56, 4.04, 25.17], [5.5, 0.86, 26.98], [3.21, 0.05, 27.18], [5.57, 3.22, 27.14], [1.08, 3.98, 27.22], [4.43, 3.86, 29.11], [0.67, 19.07, 28.54], [2.19, 2.99, 29.05], [2.29, 0.7, 29.3], [6.01, 10.34, 6.96], [3.94, 9.41, 7.76], [1.56, 6.02, 7.78], [3.63, 7.0, 7.26], [0.18, 7.2, 9.25], [6.91, 9.67, 9.2], [4.68, 6.39, 9.29], [2.5, 10.42, 9.4], [3.59, 7.22, 11.25], [1.29, 6.41, 11.31], [3.59, 9.58, 11.31], [5.83, 10.36, 11.32], [2.47, 10.36, 13.22], [4.64, 6.4, 13.27], [6.96, 9.6, 13.27], [0.2, 7.24, 13.32], [5.89, 10.44, 15.2], [3.6, 9.6, 15.25], [1.28, 6.4, 15.25], [3.51, 7.16, 15.3], [6.88, 7.16, 17.18], [6.96, 9.6, 17.23], [4.64, 6.4, 17.23], [2.52, 10.44, 17.28], [3.57, 7.24, 19.15], [1.28, 6.4, 19.2], [3.6, 9.6, 19.2], [5.83, 10.36, 19.25], [2.47, 10.36, 21.13], [4.64, 6.4, 21.18], [6.96, 9.6, 21.18], [0.2, 7.24, 21.23], [5.89, 10.44, 23.11], [3.6, 9.6, 23.16], [1.28, 6.4, 23.16], [3.51, 7.16, 23.21], [6.88, 7.18, 25.08], [0.27, 9.63, 25.18], [4.64, 6.4, 25.15], [2.59, 10.42, 25.2], [3.59, 7.22, 27.1], [1.26, 6.43, 27.1], [3.74, 9.58, 27.12], [5.97, 10.4, 27.32], [2.74, 10.27, 29.12], [4.82, 6.33, 29.06], [0.52, 9.41, 29.13], [0.39, 7.12, 29.22], [3.92, 16.74, 6.96], [1.85, 15.82, 7.76], [6.21, 12.43, 7.78], [1.54, 13.4, 7.26], [4.82, 13.6, 9.25], [4.82, 16.07, 9.2], [2.59, 12.79, 9.29], [0.41, 16.83, 9.4], [1.5, 13.62, 11.25], [5.94, 12.81, 11.31], [1.5, 15.99, 11.31], [3.74, 16.76, 11.32], [7.11, 16.76, 13.22], [2.55, 12.8, 13.27], [4.87, 16.0, 13.27], [4.85, 13.64, 13.32], [3.8, 16.84, 15.2], [1.51, 16.0, 15.25], [5.92, 12.8, 15.25], [1.42, 13.56, 15.3], [4.79, 13.56, 17.18], [4.87, 16.0, 17.23], [2.55, 12.8, 17.23], [0.43, 16.84, 17.28], [1.48, 13.64, 19.15], [5.92, 12.8, 19.2], [1.51, 16.0, 19.2], [3.74, 16.76, 19.25], [7.11, 16.76, 21.13], [2.55, 12.8, 21.18], [4.87, 16.0, 21.18], [4.85, 13.64, 21.23], [3.8, 16.84, 23.11], [1.51, 16.0, 23.16], [5.92, 12.8, 23.16], [1.42, 13.56, 23.21], [4.82, 13.55, 25.1], [4.91, 15.99, 25.07], [2.58, 12.78, 25.11], [0.44, 16.84, 25.13], [1.54, 13.63, 27.05], [5.96, 12.85, 27.17], [1.56, 16.0, 27.04], [3.76, 16.81, 27.07], [0.51, 16.67, 29.03], [3.05, 12.67, 28.67], [5.24, 15.69, 28.44], [5.11, 13.68, 29.41], [4.37, 13.1, 48.9], [1.0, 13.1, 49.04], [1.0, 13.1, 45.68], [4.37, 13.1, 45.63], [4.36, 13.09, 42.32], [0.99, 13.09, 42.32], [0.99, 13.09, 38.95], [4.36, 13.09, 38.95], [4.21, 13.09, 35.68], [0.83, 13.07, 35.62], [0.62, 13.26, 32.23], [3.96, 13.06, 32.52], [4.06, 0.3, 48.9], [0.69, 0.3, 49.04], [0.69, 0.29, 45.68], [4.06, 0.3, 45.63], [4.05, 0.29, 42.32], [0.69, 0.29, 42.32], [0.69, 0.29, 38.95], [4.05, 0.29, 38.95], [4.22, 0.28, 35.61], [0.86, 0.35, 35.62], [1.06, 0.28, 32.21], [4.46, 0.25, 32.39], [1.08, 16.3, 48.9], [4.44, 16.3, 49.04], [4.45, 16.3, 45.68], [1.08, 16.3, 45.63], [1.07, 16.29, 42.32], [4.44, 16.29, 42.32], [4.44, 16.29, 38.95], [1.07, 16.29, 38.95], [1.1, 16.31, 35.68], [4.47, 16.29, 35.67], [4.49, 16.26, 32.34], [1.16, 16.34, 32.5], [4.21, 6.7, 48.9], [0.84, 6.7, 49.04], [0.85, 6.7, 45.68], [4.21, 6.7, 45.63], [4.21, 6.69, 42.32], [0.84, 6.69, 42.32], [0.84, 6.69, 38.95], [4.21, 6.69, 38.95], [4.19, 6.69, 35.51], [0.83, 6.7, 35.52], [0.82, 6.75, 32.17], [4.16, 6.7, 32.12], [0.77, 3.5, 48.9], [4.13, 3.5, 49.04], [4.14, 3.49, 45.68], [0.77, 3.5, 45.63], [0.76, 3.49, 42.32], [4.13, 3.49, 42.32], [4.13, 3.49, 38.95], [0.76, 3.49, 38.95], [0.89, 3.49, 35.67], [4.25, 3.51, 35.55], [4.45, 3.42, 32.16], [1.14, 3.57, 31.48], [0.92, 9.9, 48.9], [4.29, 9.9, 49.04], [4.29, 9.9, 45.68], [0.92, 9.9, 45.63], [0.92, 9.89, 42.32], [4.28, 9.89, 42.32], [4.28, 9.89, 38.95], [0.92, 9.89, 38.95], [0.78, 9.91, 35.65], [4.15, 9.87, 35.55], [3.84, 9.93, 32.12], [0.38, 10.03, 31.76]], "relaxed_positions_A": [[1.37, 3.94, 6.96], [6.03, 3.01, 7.76], [4.12, 18.83, 7.78], [5.73, 0.6, 7.26], [2.27, 0.79, 9.25], [2.26, 3.27, 9.2], [0.5, 19.19, 9.29], [4.59, 4.02, 9.4], [5.69, 0.82, 11.25], [3.38, 0.01, 11.31], [5.69, 3.18, 11.31], [1.19, 3.96, 11.32], [4.56, 3.96, 13.22], [6.73, 0.0, 13.27], [2.32, 3.2, 13.27], [2.29, 0.84, 13.32], [1.25, 4.04, 15.2], [5.69, 3.2, 15.25], [3.37, 0.0, 15.25], [5.6, 0.76, 15.3], [2.23, 0.76, 17.18], [2.32, 3.2, 17.23], [6.73, 0.0, 17.23], [4.61, 4.04, 17.28], [5.66, 0.84, 19.15], [3.37, 0.0, 19.2], [5.69, 3.2, 19.2], [1.19, 3.96, 19.25], [4.56, 3.96, 21.13], [6.73, 0.0, 21.18], [2.32, 3.2, 21.18], [2.29, 0.84, 21.23], [1.25, 4.04, 23.11], [5.69, 3.2, 23.16], [3.37, 0.0, 23.16], [5.6, 0.76, 23.21], [2.19, 0.77, 25.08], [2.26, 3.21, 25.19], [6.7, -0.0, 25.12], [4.57, 4.04, 25.18], [5.52, 0.85, 26.99], [3.22, 0.06, 27.18], [5.58, 3.21, 27.14], [1.07, 3.98, 27.23], [4.44, 3.86, 29.11], [0.7, 19.04, 28.56], [2.19, 3.0, 29.05], [2.32, 0.7, 29.32], [6.01, 10.34, 6.96], [3.94, 9.41, 7.76], [1.56, 6.02, 7.78], [3.63, 7.0, 7.26], [0.18, 7.2, 9.25], [6.91, 9.67, 9.2], [4.68, 6.39, 9.29], [2.5, 10.42, 9.4], [3.59, 7.22, 11.25], [1.29, 6.41, 11.31], [3.59, 9.58, 11.31], [5.83, 10.36, 11.32], [2.47, 10.36, 13.22], [4.64, 6.4, 13.27], [6.96, 9.6, 13.27], [0.2, 7.24, 13.32], [5.89, 10.44, 15.2], [3.6, 9.6, 15.25], [1.28, 6.4, 15.25], [3.51, 7.16, 15.3], [6.88, 7.16, 17.18], [6.96, 9.6, 17.23], [4.64, 6.4, 17.23], [2.52, 10.44, 17.28], [3.57, 7.24, 19.15], [1.28, 6.4, 19.2], [3.6, 9.6, 19.2], [5.83, 10.36, 19.25], [2.47, 10.36, 21.13], [4.64, 6.4, 21.18], [6.96, 9.6, 21.18], [0.2, 7.24, 21.23], [5.89, 10.44, 23.11], [3.6, 9.6, 23.16], [1.28, 6.4, 23.16], [3.51, 7.16, 23.21], [6.87, 7.17, 25.08], [0.27, 9.63, 25.18], [4.64, 6.4, 25.15], [2.59, 10.42, 25.21], [3.59, 7.23, 27.1], [1.26, 6.43, 27.11], [3.73, 9.59, 27.13], [5.96, 10.41, 27.32], [2.72, 10.26, 29.12], [4.85, 6.31, 29.01], [0.5, 9.41, 29.12], [0.39, 7.12, 29.23], [3.92, 16.74, 6.96], [1.85, 15.82, 7.76], [6.21, 12.43, 7.78], [1.54, 13.4, 7.26], [4.82, 13.6, 9.25], [4.82, 16.07, 9.2], [2.59, 12.79, 9.29], [0.41, 16.83, 9.4], [1.5, 13.62, 11.25], [5.94, 12.81, 11.31], [1.5, 15.99, 11.31], [3.74, 16.76, 11.32], [7.11, 16.76, 13.22], [2.55, 12.8, 13.27], [4.87, 16.0, 13.27], [4.85, 13.64, 13.32], [3.8, 16.84, 15.2], [1.51, 16.0, 15.25], [5.92, 12.8, 15.25], [1.42, 13.56, 15.3], [4.79, 13.56, 17.18], [4.87, 16.0, 17.23], [2.55, 12.8, 17.23], [0.43, 16.84, 17.28], [1.48, 13.64, 19.15], [5.92, 12.8, 19.2], [1.51, 16.0, 19.2], [3.74, 16.76, 19.25], [7.11, 16.76, 21.13], [2.55, 12.8, 21.18], [4.87, 16.0, 21.18], [4.85, 13.64, 21.23], [3.8, 16.84, 23.11], [1.51, 16.0, 23.16], [5.92, 12.8, 23.16], [1.42, 13.56, 23.21], [4.81, 13.55, 25.09], [4.91, 16.0, 25.08], [2.58, 12.77, 25.1], [0.45, 16.84, 25.14], [1.55, 13.62, 27.04], [5.96, 12.87, 27.17], [1.56, 15.98, 27.04], [3.76, 16.81, 27.09], [0.51, 16.63, 29.03], [3.05, 12.66, 28.68], [5.25, 15.63, 28.4], [5.1, 13.66, 29.46], [4.37, 13.11, 48.91], [1.0, 13.11, 49.05], [1.0, 13.1, 45.68], [4.37, 13.11, 45.64], [4.36, 13.1, 42.32], [1.0, 13.1, 42.32], [1.0, 13.1, 38.96], [4.36, 13.1, 38.96], [4.23, 13.1, 35.68], [0.85, 13.08, 35.6], [0.62, 13.25, 32.2], [3.96, 13.06, 32.5], [4.06, 0.3, 48.91], [0.69, 0.31, 49.05], [0.69, 0.3, 45.68], [4.06, 0.3, 45.64], [4.05, 0.3, 42.32], [0.69, 0.3, 42.32], [0.69, 0.3, 38.96], [4.05, 0.3, 38.96], [4.21, 0.28, 35.61], [0.85, 0.35, 35.63], [1.06, 0.29, 32.22], [4.46, 0.25, 32.4], [1.08, 16.31, 48.91], [4.44, 16.31, 49.05], [4.45, 16.31, 45.68], [1.08, 16.31, 45.64], [1.07, 16.3, 42.32], [4.44, 16.3, 42.32], [4.44, 16.3, 38.96], [1.07, 16.3, 38.96], [1.1, 16.31, 35.67], [4.47, 16.29, 35.67], [4.49, 16.27, 32.31], [1.15, 16.34, 32.48], [4.21, 6.71, 48.91], [0.85, 6.71, 49.05], [0.85, 6.7, 45.68], [4.21, 6.71, 45.64], [4.21, 6.7, 42.32], [0.84, 6.7, 42.32], [0.84, 6.7, 38.96], [4.21, 6.7, 38.96], [4.19, 6.7, 35.51], [0.83, 6.7, 35.54], [0.82, 6.74, 32.18], [4.16, 6.69, 32.13], [0.77, 3.5, 48.91], [4.14, 3.51, 49.05], [4.14, 3.5, 45.68], [0.77, 3.51, 45.64], [0.76, 3.5, 42.32], [4.13, 3.5, 42.32], [4.13, 3.5, 38.96], [0.76, 3.5, 38.96], [0.89, 3.5, 35.67], [4.25, 3.51, 35.55], [4.45, 3.42, 32.15], [1.14, 3.57, 31.49], [0.92, 9.91, 48.91], [4.29, 9.91, 49.05], [4.29, 9.9, 45.68], [0.92, 9.91, 45.64], [0.92, 9.9, 42.32], [4.29, 9.9, 42.32], [4.29, 9.9, 38.96], [0.92, 9.9, 38.96], [0.78, 9.91, 35.63], [4.15, 9.88, 35.55], [3.86, 9.91, 32.11], [0.39, 10.03, 31.8]], "largest_force_eV_per_A": 0.041}, "run_times": ["structure search with the learned potential PET-MAD and D3 (216 atoms): 323 s on 16 vCPUs (AMD EPYC).", "r²SCAN+rVV10 potentials and edges of a bulk crystal in our DFT code, 2 runs (2 to 8 atoms): 7 to 8 s each on 16 vCPUs (AMD EPYC).", "HSE06 band edges of a bulk crystal in our DFT code, 2 runs (2 to 8 atoms): 7 to 18 s each on 16 vCPUs (AMD EPYC, Intel Xeon).", "r²SCAN+rVV10 relaxation of a slab in our DFT code (216 atoms): 986 s on 60 vCPUs (Intel Xeon).", "r²SCAN+rVV10 single point of a slab in our DFT code (216 atoms): 772 s on 60 vCPUs (Intel Xeon).", "r²SCAN+rVV10 relaxation of a slab in our DFT code, 2 runs (72 to 144 atoms): 98 to 577 s each on 16 vCPUs (Intel Xeon).", "r²SCAN+rVV10 single point of a slab in our DFT code, 2 runs (72 to 144 atoms): 68 to 218 s each on 16 vCPUs (Intel Xeon)."]}